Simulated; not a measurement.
{"formula": "BaGa4Sb2O12", "space_group": "I4/m", "property": "orbital make-up of the electronic states", "method": {"name": "r²SCAN, with Löwdin's projections of the states", "program": "our DFT code", "known_error": "In our tests on 61 crystals, our DFT code and VASP agreed within 0.05 eV on a centre and 1 point on a share nine times in ten, but another choice of orbitals often changes a share by 10 to 60% of itself, and typically moves a centre by 0.1 eV, or by 0.3 for an early metal's d and 0.7 for a metal's p."}, "notes": ["Our DFT code projects the states on free atoms' orbitals, made orthogonal by Löwdin's method, and our own script averages over energy, so counts and shares are approximate.", "A shell's centre is the mean energy of the middle 80% of its filled states, over all its element's atoms, and its marks are the means around their 10% and 90% points. Its count includes its share of the bonds, so a formally empty shell has one too.", "What a shell has below the lowest energy that is counted, as in the 2s bands of N, O and F, is left out, so its count can be short.", "Energies are from the valence-band top, and states are counted down to −12 eV, or −17 for Ba 5p, Ga 4s and Sb 5s. A shell may have gaps between its marks, so its centre is a mean and needn't be a level. Weight in a distant band can pull a mark far out, and the centre too.", "The shares of the highest filled and the lowest empty state are means over any states that are degenerate with them. Those within 0.3 eV can differ, since a flatter band nearby can outweigh that state.", "The empty d shell of Ba is projected on for the shares, and not for the counts.", "The d shell of Ba is wide enough to take in part of the neighbours' states, so its weight in the filled states can be too high.", "These states are calculated without spin–orbit coupling, which would split Ba 5p and Sb 5p.", "The remaining notes are on the crystal's structure and ground state.", "The gap in r²SCAN is typically 20 to 30% too narrow, by our tests."], "caution": "Some of these results are doubtful; see the notes after them.", "values": {"filled_shells": {"Ba 5p": {"electrons_per_atom": 5.9, "centre_eV": -10.6, "lower_mark_eV": -10.9, "upper_mark_eV": -10.2}, "Ga 4s": {"electrons_per_atom": 0.5, "centre_eV": -5.55, "lower_mark_eV": -7.1, "upper_mark_eV": -3.5}, "Ga 4p": {"electrons_per_atom": 0.7, "centre_eV": -3.43, "lower_mark_eV": -5.4, "upper_mark_eV": -1.7}, "Sb 5s": {"electrons_per_atom": 0.7, "centre_eV": -7.69, "lower_mark_eV": -8.6, "upper_mark_eV": -5.6}, "Sb 5p": {"electrons_per_atom": 1.1, "centre_eV": -4.22, "lower_mark_eV": -5.6, "upper_mark_eV": -2.3}, "O 2p": {"electrons_per_atom": 5.0, "centre_eV": -2.21, "lower_mark_eV": -5.5, "upper_mark_eV": -0.5}}, "shares_within_0.3_eV_of_the_valence_band_top_percent": {"O 2p": 97, "the rest": 2}, "shares_within_0.3_eV_of_the_conduction_band_bottom_percent": {"Ga 4s": 20, "Sb 5s": 19, "O 2p": 16, "Ga 4p": 1, "Sb 5p": 1, "the rest": 44}, "shares_of_the_highest_filled_state_percent": {"O 2p": 99, "the rest": 1}, "shares_of_the_lowest_empty_state_percent": {"Ga 4s": 21, "Sb 5s": 18, "O 2p": 12, "the rest": 48}}, "structure": {"cell": {"a": 10.071, "c": 9.047}, "sites": [["Ba", "4e", 0, 0, 0.2174], ["Ga", "16i", 0.1496, 0.3361, 0.1656], ["Sb", "8h", 0.166, 0.6511, 0], ["O", "8h", 0.1516, 0.197, 0], ["O", "8h", 0.1592, 0.4576, 0], ["O", "16i", 0.0411, 0.6695, 0.168], ["O", "16i", 0.1533, 0.2012, 0.3351]], "relaxed_in": "r²SCAN", "starting_structure": "a guess, made by putting other elements into another crystal's structure, and relaxing or resizing it with learned potentials"}, "ground_state": {"method": "r²SCAN", "program": "our DFT code", "energy_above_hull_meV_per_atom": 0, "magnetic_order": "none"}, "notes_on_the_results": {"notes": ["The highest energy at which Ba 5p holds most of the states is −10.51 eV, and the next band begins 2.15 eV above that.", "The rest of the states lies in shells that aren't named, such as most elements' outer s, or in no orbital, as between the atoms. At the conduction-band bottom it is so large that the named shells are a poor description. Most metals' empty p shells aren't projected on, so their neighbours' counts and shares take in part of that weight."]}, "run_times": {"this_property": ["Our DFT code, r²SCAN single point with density of states, 2 runs (38 atoms, 4×4×4 k-mesh, 9×9×9 k-mesh for the density of states): 78 to 88 s each on 16 vCPUs (AMD EPYC).", "Of these, the runs added for the analysis of the shells (methods run: r²SCAN) used 23 vCPU-minutes.", "Of these, the runs added for the analysis of the band edges (methods run: r²SCAN) used 21 vCPU-minutes.", "A calculation may also rest on runs that weren't added for it."]}}